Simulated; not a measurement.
{"series": "Adsorption of the compounds MCl5 on Ge(100)-(2×1), with one OH and one H on each dimer, and every OH on the same side of the row", "what_changes": "the central atom M", "about": "These values are gathered from the members' own records, and the series may have further members that aren't given here. A pair of members is compared in the methods that have both. The methods disagree on it if two put it in opposite orders, each by more than any stated margin, and it's otherwise too close to tell if one is within that margin. Signs are counted likewise. A percentage is null where the mean size is within the margin. Agreement between methods doesn't show that they're right.", "quantities": [{"quantity": "adsorption energy, in eV", "methods_and_checks": ["Plane-wave PAW DFT, with one adsorbate in a periodic slab's cell. A learned potential proposed the poses, r²SCAN+rVV10 relaxed the best, and the other functionals took its lowest structure, which they relaxed again on metals and left as it was elsewhere, so another form may be lower in them. Each value is for the lowest structure found in which the adsorbate stays whole, counted from the clean slab and the free adsorbate, and is negative for binding. A member that reacted in every start, or in effect in its lowest structure, is missing. Reactions weren't searched for and no barrier was calculated, so a member with no remark on a lower product may be only metastable too. Members can also differ in their cell, as each one's coverage shows, and unlike surfaces in their slab's thickness and in how fully they're ended."], "members": [{"member": "MoCl5", "note": "0.8 per nm²; Mo bonded to the surface's O at 1.81 Å, hydrogen-bonded, with 1 O–H bond of the slab opened; its class is unchecked against measurements", "r²SCAN+rVV10": -2.1, "rev-vdW-DF2": -1.95, "RPBE-D3": -1.81, "HSE06-D3": -2.28, "ωB97M-V": -2.31}, {"member": "TaCl5", "note": "0.8 per nm²; Ta bonded to the surface's O at 1.88 Å, hydrogen-bonded, with 1 O–H bond of the slab opened; its class is unchecked against measurements", "r²SCAN+rVV10": -1.96, "rev-vdW-DF2": -1.8, "RPBE-D3": -1.61, "HSE06-D3": -2.12, "ωB97M-V": -2.16}, {"member": "WCl5", "note": "0.8 per nm²; W bonded to the surface's O at 1.82 Å, hydrogen-bonded, with 1 O–H bond of the slab opened; its class is unchecked against measurements", "r²SCAN+rVV10": -2.23, "rev-vdW-DF2": -2.08, "RPBE-D3": -1.93, "HSE06-D3": -2.44, "ωB97M-V": -2.47}], "agreement": {"margin": 0.05, "all methods": {"on_each_member's_sign": {"agree": 3, "disagree": 0}, "on_each_pair's_order": {"agree": 3, "disagree": 0}}, "rev-vdW-DF2 against r²SCAN+rVV10": {"on_each_member's_sign": {"agree": 3, "disagree": 0}, "on_each_pair's_order": {"agree": 3, "disagree": 0}, "mean_difference": 0.153, "mean_absolute_difference_as_percent_of_the_mean_size": 7.3, "mean_absolute_difference_in_changes_between_members_as_percent_of_their_mean_size": 3.7}, "RPBE-D3 against r²SCAN+rVV10": {"on_each_member's_sign": {"agree": 3, "disagree": 0}, "on_each_pair's_order": {"agree": 3, "disagree": 0}, "mean_difference": 0.313, "mean_absolute_difference_as_percent_of_the_mean_size": 14.9, "mean_absolute_difference_in_changes_between_members_as_percent_of_their_mean_size": 22.2}, "HSE06-D3 against r²SCAN+rVV10": {"on_each_member's_sign": {"agree": 3, "disagree": 0}, "on_each_pair's_order": {"agree": 3, "disagree": 0}, "mean_difference": -0.183, "mean_absolute_difference_as_percent_of_the_mean_size": 8.7, "mean_absolute_difference_in_changes_between_members_as_percent_of_their_mean_size": 18.5}, "ωB97M-V against r²SCAN+rVV10": {"on_each_member's_sign": {"agree": 3, "disagree": 0}, "on_each_pair's_order": {"agree": 3, "disagree": 0}, "mean_difference": -0.217, "mean_absolute_difference_as_percent_of_the_mean_size": 10.3, "mean_absolute_difference_in_changes_between_members_as_percent_of_their_mean_size": 14.8}}}]}